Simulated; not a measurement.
{"reaction": "ScBr3 + SiCl3 → ScBr2 + SiBrCl3", "what": "Abstraction in the gas: SiCl3 takes Br from Sc.", "about": "One reaction of two uncharged molecules in the gas. The first is a precursor for atomic layer or chemical vapour deposition, a fragment of one or the product of its earlier exchanges, and the other a co-reactant, etchant, by-product or radical that it may meet. Such reactions run where doses overlap, and are only analogues of those on a surface. The reaction was listed by rule, so the same pair may react faster in another way, and its molecules may never have been made. Each is taken as a monomer, though some, such as BH3 and many of Al's, dimerise. Formulas show which atoms are joined, and no multiple bonds.", "method": {"program": "PySCF 2.15.1, in Gaussian basis sets with density fitting. Elements beyond Kr have scalar-relativistic core potentials, and lighter ones no relativity.", "search": "The learned potential OrbMol-v2 searched each molecule's shapes, conformers and spins. It sought the path from random guesses with the bonds half made, and by drawing the free molecules together, and followed each saddle down on both sides. Isomers of one complex are taken to interconvert freely.", "structures": "The lowest few forms of each molecule and the lowest path's saddles were relaxed in ωB97X-D3(BJ), in def2-TZVP with def2-SVP on C and H. So were that path's intermediates, and the reactants' complex and the deepest one where the potential binds them by over 34 kJ/mol, in one whole spin. That functional also gave the harmonic vibrations (by finite differences), the dipoles, the Mayer bond orders and the Hirshfeld charges, whose free atoms are spherical, spin-restricted Hartree–Fock ones.", "energies": "Single points on those structures in def2-TZVPD, with no counterpoise correction. ωB97M-V is the main method, and each molecule has the spin that is lowest in it. Open shells are unrestricted, and so is a singlet saddle, pair's complex or molecule with a partly filled d shell, where ωB97X-D3(BJ) finds that lower. Those states were tested for stability only in that functional, from which the others start. The d⁰ molecules of Cr, Ru and Os were tested too, unless a doubt says otherwise, but are taken as open shells only where all four functionals prefer that by 8 kJ/mol or more, since exact exchange favours it. Other singlet molecules are restricted and untested. r²SCAN has no exact exchange, and usually puts barriers too low. Spin–orbit coupling is left out, but for the levels of free O, OH and halogen atoms, which are from separate first-order PBE0 runs in our DFT code.", "CCSD(T)": "On restricted Hartree–Fock orbitals with a frozen core, in def2-TZVPP, plus MP2's change on going to def2-QZVPP. It isn't extrapolated to a complete basis. Transition metals' outer s and p shells, and the d shells of Ga to Br and In to I, are correlated in these valence bases with no counterpoise correction, which overbinds their saddles and complexes (by up to 26 kJ/mol, or 39%, in a few tests in MP2).", "thermal_terms": "Ideal gases at 1 bar, of rigid rotors with unscaled harmonic vibrations, each in one conformer. The entropy of modes under about 100 cm⁻¹ is damped by Grimme's formula. All the methods share these terms."}, "known_errors": ["Against measurements on small molecules, ωB97M-V missed three of our five marks. Its reaction enthalpies are off by 7 kJ/mol on average (8%) in 27 cases with no transition metal, which passed, and by 20 (24%) in 14 with one, which missed. Its 16 rates of abstraction are off threefold on average, which passed. Its 12 other rates are off twentyfold, and their changes between like cases by 106%, which missed. The worst are its only two of transition metals: Ti(NMe2)4 with NH3 is ten million times too slow, for no known reason, and Fe(CO)4 with H2, which changes spin, 20,000 times too fast. Its 20 activation energies are off by 7 kJ/mol (42%), which missed. In that order CCSD(T), which lacks that Ti case, is off by 6%, 16%, elevenfold, eightfold and 21%. Four more cases have no calculated rate. Nearly all the rates are of silanes and germanes, and none is of Mo, W, Ru, Rh or Ir, nor of an exchange between centres, a silylation, an addition to an oxo or a transfer of O.", "In 47 random cases with a rate, most of them small, a separate search from other random starts gave one over ten times higher in 1 (2%), by 300,000 times, and over ten times lower in 2.", "DFT refines only the potential's lowest saddle for a stage, unless that fails. "], "molecules": {"ScBr3": {"spin": "singlet", "reacting_bonds": ["Sc–Br 2.41 Å, order 1.12"], "charges_e": ["Sc +0.59"], "dipole_D": 0.01, "symmetry_number": 6}, "SiCl3": {"spin": "doublet", "dipole_D": 0.59, "symmetry_number": 3}, "ScBr2": {"spin": "doublet", "charges_e": ["Sc +0.60"], "dipole_D": 0.17, "symmetry_number": 2}, "SiBrCl3": {"spin": "singlet", "reacting_bonds": ["Si–Br 2.18 Å, order 1.25"], "charges_e": ["Si +0.32"], "dipole_D": 0.09, "symmetry_number": 3}}, "reaction_enthalpy_at_298_K_kJ_mol": {"ωB97M-V": 20.0, "PW6B95-D3(BJ)": 46.0, "PBE0-D3(BJ)": 50.5, "r²SCAN-D4": 79.8, "CCSD(T)": 59.5, "range": "59.8 kJ/mol, 117% of their mean size", "signs": "agree"}, "of_which_zero_point_kJ_mol": 1.5, "reaction_entropy_at_298_K_J_mol_K": -14.8, "ωB97M-V_reaction_free_energy_at_1_bar_kJ_mol": {"100 °C": 25.4, "200 °C": 26.7, "300 °C": 27.9, "400 °C": 28.9}, "paths": [{"whole_spin": "doublet", "tries": 264, "path": "The lowest found, which DFT didn't confirm whole, so it has no rate. A lower one may exist.", "stages": [{"no_saddle_in_DFT": "The potential has one between the reactants' complex and the products' complex. DFT converged one from it, but its descents didn't reach those minima.", "electronic_energy_of_the_potentials_saddle_over_the_free_reactants_kJ_mol": {"ωB97M-V": -45.6, "PW6B95-D3(BJ)": -45.2, "PBE0-D3(BJ)": -46.4, "r²SCAN-D4": -44.9, "range": "1.5 kJ/mol, 3% of their mean size", "signs": "agree"}}], "lowest_complexes_found": [{"what": "the reactants' complex", "enthalpy_over_the_free_reactants_at_298_K_kJ_mol": {"ωB97M-V": -71.6, "PW6B95-D3(BJ)": -73.3, "PBE0-D3(BJ)": -73.0, "r²SCAN-D4": -70.1, "range": "3.2 kJ/mol, 4% of their mean size", "signs": "agree"}, "entropy_at_298_K_J_mol_K": -155.4, "parting": ["Sc–Br 2.47 Å, order 0.90"], "forming": ["Si–Br 3.12 Å, order 0.20"], "other_bonds_between_the_two": ["Sc–Cl 2.56 Å, order 0.44"], "charge_on_the_first_reactants_atoms_e": -0.21, "spin_on_them": 0.12}]}], "run_times": ["search over shapes, conformers and spins, with the learned potential OrbMol-v2, 4 runs (3 to 5 atoms): 13 to 17 s each on 4 vCPUs (AMD EPYC, Intel Xeon).", "ωB97X-D3(BJ) relaxations and vibrations, and single points in four functionals, in PySCF, 2 runs (4 to 5 atoms): 132 to 165 s each on 8 vCPUs (AMD EPYC).", "ωB97X-D3(BJ) relaxations and vibrations, and single points in four functionals, in PySCF (4 atoms): 217 s on 4 vCPUs (AMD EPYC).", "ωB97X-D3(BJ) relaxations and vibrations, and single points in four functionals, in PySCF (3 atoms): 122 s on 16 vCPUs (AMD EPYC).", "search for a reaction's path, with the learned potential OrbMol-v2, 2 runs (8 atoms): 149 to 295 s each on 16 vCPUs (AMD EPYC).", "ωB97X-D3(BJ) saddle search and vibrations, and single points in four functionals, in PySCF (8 atoms): 9,780 s on 16 vCPUs (AMD EPYC).", "ωB97X-D3(BJ) relaxation of a complex, its vibrations, and single points in four functionals, in PySCF (8 atoms): 2,386 s on 16 vCPUs (AMD EPYC).", "CCSD(T) in a triple-zeta basis, and MP2 in that and a quadruple-zeta one, in PySCF, 4 runs (3 to 5 atoms): 267 to 535 s each on 8 vCPUs (AMD EPYC)."]}